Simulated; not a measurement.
{"series": "Thermal ALD on TiSi(210) with Si2H6", "what_changes": "the metal's precursor", "about": "These values are gathered from the members' own records, and the series may have further members that aren't given here. A pair of members is compared in the methods that have both. The methods disagree on it if two put it in opposite orders, each by more than any stated margin, and it's otherwise too close to tell if one is within that margin. Signs are counted likewise. A percentage is null where the mean size is within the margin. Agreement between methods doesn't show that they're right.", "quantities": [{"quantity": "the lowest temperature at which the precursor by itself goes on depositing its metal, or a carbide, nitride, oxide or phosphide of it, in K", "methods_and_checks": ["Our own mean-field simulations of thermal ALD on one face of the film, every 25 °C from 50 to 650 °C, with rate constants from plane-wave DFT: rev-vdW-DF2's structures and vibrations, and each functional's single points. Doses are 10 Pa of the precursor for 2 s and 100 Pa of each co-reactant for 10 s. optB88-vdW is close kin to rev-vdW-DF2, and RPBE has no dispersion, which can give a molecule a false barrier to landing. The model has only the film's own surface and buries free carbon only where a quantity says so, so it can miss the decomposition that ends a real window. It assumes that by-products never return, so that an uphill cycle can run, that a dose of Si or B limits itself, and that just one layer of a compound film can react in a cycle, and mixes freely. It also assumes that H and a co-reactant's own species don't crowd the precursor's, though in DFT's layers they do. Many windows rest on that, so a note gives rev-vdW-DF2's value with shared crowding where it differs. Each cycle has its own list of steps, whose choice can change a carbon-bearing precursor's growth hundreds of times, and decide whether there is any. A full layer can jam, since a step's products need their whole size in it, which can give a false lack of growth. Growth can be very sensitive to those sizes: making one residue 7% smaller cut one cycle's a hundredfold, and giving fragments that differ only in H their own sizes, in place of one, moved some onsets by over 200 K, in several functionals alike. Growth counts as the film's where it's near its composition, the precursor doesn't go on depositing with its residues, and no one foreign solid stays favoured, with over one atom a nm² of its foreign elements on the face, through all the doses (in unlimited growth, the precursor's) of the last cycle, or of most of the last ones where they swing. One usually is after some dose, so a real film may be impure. Growth doesn't count as self-limited where a longer dose of the precursor, or of a co-reactant with Al or Zn, was found to raise the deposit steeply, to several layers. All four functionals put every checked deposition from a halide, a carbonyl or RuO4 too far uphill, by about half of its enthalpy's mean size, so a lack of growth, or etching, may be false even where they agree. This model missed our pass mark against published processes (70% of each outcome right, and temperatures within 50 K, better than guessing their median and 75% in order). So did an earlier version, whose cases guided its changes. It ran at its own doses, on flat faces, and is fitted to no case, but wasn't built blind to any. Growth counted, self-limited or not, at any temperature that the paper tried, unless one foreign solid stayed favoured. The figures are rev-vdW-DF2's. Its new cases are too few for a pass. Of 6 processes that grew the metal, it grew it in 3, but all of those are just old cases with one more dose. In 6 that grew an oxide or a nitride, it grew no metal, but nothing else either. For 7 precursors, its temperatures of decomposition were a mean 219 K from the published ones (42% of the absolute temperature; +162 K with its sign), or 120 K (23%; +40 K) if their carbon can become graphite, against 85 K for guessing their median. Many of the published ones are only upper bounds, and one is disputed. On the old cases, which are no test of the changes, it grew the metal in 19 of the 24 that did (RPBE in 4, and rev-vdW-DF2 in 2 if every adsorbate crowds every other), and wrongly in 3 of the 11 that didn't. It was off by 78 K (16%; +58 K) in 18 lowest reported temperatures of growth, against 47 K for guessing, and by 267 K (50%; +255 K) in 8 of decomposition, or 126 K (24%; +37 K) with graphite, against 86 K. Temperatures outside 50 to 650 °C count as those ends, and without graphite 9 of the 15 precursors didn't decompose below 650 °C. Most of the processes that grew the metal burn the ligands of Ru, Rh or Ir, and none confirms the model's growth from a chloride, or of a silicide or an aluminide. The model also missed our pass mark on published processes for Co, Cu, Ni, Pt, W and four nitrides, with no silicide or aluminide among them. They were listed beforehand, but the model was then changed after runs on closely related cycles, and a few weren't calculated. In rev-vdW-DF2 it grew the metal in 13 of 15 that did (7 if every adsorbate crowds every other, and 4 in RPBE), though two of those were only a Cu precursor's own decomposition. The count stayed at 13 until more of nitrogen's steps were added, which made it 14, but that came after these results had been seen, so the gain is no test. It grew the metal in just 2 of 12 more that had been set aside as poorer tests. It grew a conducting nitride in 2 of 10 that did, and only from 450 °C. Of 28 that gave an oxide, another nitride or nothing, it wrongly grew the conductor in 11 (4 with that crowding), and nothing in 14. With O₂ or O₃ as the only co-reactant, all 12 processes of Co, Cu, Ni and W really gave oxides, but it gave the metal in 7. It was off by a mean 122 K (23% of the absolute temperature; +89 K with its sign) in 11 lowest reported temperatures of growth, most of all on the nitrides, against 79 K for guessing their median. In 11 temperatures of decomposition, many only bounds and none on Cu or Ni, it was off by 264 K (51%; +264 K), or 135 K (26%; +84 K) with graphite, against 66 K. Those figures count as 650 °C the 2 that didn't grow below that, and the 7 that didn't decompose (1 with graphite)."], "members": [{"member": "Ti(C6H6)2", "note": "No temperature can be given in rev-vdW-DF2, r²SCAN+rVV10, optB88-vdW and RPBE. The precursor's carbon has no sink in the model's main runs, so any that stays shuts the face, and limits the growth by assumption. A lack of deposition by the precursor alone, or a window's upper end, is therefore no sign that it's stable. In the other limit, if its carbon can also become graphite with no barrier, which may be too easy, the precursor alone first goes on depositing at 425 °C in rev-vdW-DF2. Only bare C atoms and chains become graphite, so any other fragments can jam the face, and delay that by over 100 K."}, {"member": "Ti(CH3)2Cp2", "note": "No temperature can be given in rev-vdW-DF2, r²SCAN+rVV10 and RPBE. With shared crowding, 723 K. Any metal from the precursor by itself grows at this compound face's rates, though it would soon cover the face, so such growth may be false. The precursor's carbon has no sink in the model's main runs, so any that stays shuts the face, and limits the growth by assumption. A lack of deposition by the precursor alone, or a window's upper end, is therefore no sign that it's stable. In the other limit, if its carbon can also become graphite with no barrier, which may be too easy, the precursor alone first goes on depositing at 325 °C in rev-vdW-DF2. Only bare C atoms and chains become graphite, so any other fragments can jam the face, and delay that by over 100 K.", "optB88-vdW": 873.0}, {"member": "Ti(N(CH3)2)3Cp", "note": "No temperature can be given in rev-vdW-DF2, r²SCAN+rVV10, optB88-vdW and RPBE. The precursor's carbon has no sink in the model's main runs, so any that stays shuts the face, and limits the growth by assumption. A lack of deposition by the precursor alone, or a window's upper end, is therefore no sign that it's stable. In the other limit, if its carbon can also become graphite with no barrier, which may be too easy, the precursor alone first goes on depositing at 400 °C in rev-vdW-DF2. Only bare C atoms and chains become graphite, so any other fragments can jam the face, and delay that by over 100 K."}, {"member": "Ti(N(CH3)2)4", "note": "No temperature can be given in RPBE. With shared crowding, 498 K. Any metal from the precursor by itself grows at this compound face's rates, though it would soon cover the face, so such growth may be false. The precursor's carbon has no sink in the model's main runs, so any that stays shuts the face, and limits the growth by assumption. A lack of deposition by the precursor alone, or a window's upper end, is therefore no sign that it's stable. In the other limit, if its carbon can also become graphite with no barrier, which may be too easy, the precursor alone first goes on depositing at 200 °C in rev-vdW-DF2. Only bare C atoms and chains become graphite, so any other fragments can jam the face, and delay that by over 100 K.", "rev-vdW-DF2": 548.0, "r²SCAN+rVV10": 598.0, "optB88-vdW": 548.0}, {"member": "TiBr4", "note": "None up to 923 K in rev-vdW-DF2, r²SCAN+rVV10, optB88-vdW and RPBE."}, {"member": "TiCl4", "note": "None up to 923 K in rev-vdW-DF2, r²SCAN+rVV10, optB88-vdW and RPBE."}, {"member": "TiCpCl3", "note": "No temperature can be given in rev-vdW-DF2, r²SCAN+rVV10, optB88-vdW and RPBE. With shared crowding, 848 K. The precursor's carbon has no sink in the model's main runs, so any that stays shuts the face, and limits the growth by assumption. A lack of deposition by the precursor alone, or a window's upper end, is therefore no sign that it's stable. In the other limit, if its carbon can also become graphite with no barrier, which may be too easy, the precursor alone first goes on depositing at 350 °C in rev-vdW-DF2. Only bare C atoms and chains become graphite, so any other fragments can jam the face, and delay that by over 100 K."}, {"member": "TiI4", "note": "None up to 923 K in rev-vdW-DF2, r²SCAN+rVV10, optB88-vdW and RPBE."}]}, {"quantity": "the lowest temperature at which one dose of the precursor by itself leaves a C atom a nm² in broken ligands, in K", "methods_and_checks": ["Our own mean-field simulations of thermal ALD on one face of the film, every 25 °C from 50 to 650 °C, with rate constants from plane-wave DFT: rev-vdW-DF2's structures and vibrations, and each functional's single points. Doses are 10 Pa of the precursor for 2 s and 100 Pa of each co-reactant for 10 s. optB88-vdW is close kin to rev-vdW-DF2, and RPBE has no dispersion, which can give a molecule a false barrier to landing. The model has only the film's own surface and buries free carbon only where a quantity says so, so it can miss the decomposition that ends a real window. It assumes that by-products never return, so that an uphill cycle can run, that a dose of Si or B limits itself, and that just one layer of a compound film can react in a cycle, and mixes freely. It also assumes that H and a co-reactant's own species don't crowd the precursor's, though in DFT's layers they do. Many windows rest on that, so a note gives rev-vdW-DF2's value with shared crowding where it differs. Each cycle has its own list of steps, whose choice can change a carbon-bearing precursor's growth hundreds of times, and decide whether there is any. A full layer can jam, since a step's products need their whole size in it, which can give a false lack of growth. Growth can be very sensitive to those sizes: making one residue 7% smaller cut one cycle's a hundredfold, and giving fragments that differ only in H their own sizes, in place of one, moved some onsets by over 200 K, in several functionals alike. Growth counts as the film's where it's near its composition, the precursor doesn't go on depositing with its residues, and no one foreign solid stays favoured, with over one atom a nm² of its foreign elements on the face, through all the doses (in unlimited growth, the precursor's) of the last cycle, or of most of the last ones where they swing. One usually is after some dose, so a real film may be impure. Growth doesn't count as self-limited where a longer dose of the precursor, or of a co-reactant with Al or Zn, was found to raise the deposit steeply, to several layers. All four functionals put every checked deposition from a halide, a carbonyl or RuO4 too far uphill, by about half of its enthalpy's mean size, so a lack of growth, or etching, may be false even where they agree. This model missed our pass mark against published processes (70% of each outcome right, and temperatures within 50 K, better than guessing their median and 75% in order). So did an earlier version, whose cases guided its changes. It ran at its own doses, on flat faces, and is fitted to no case, but wasn't built blind to any. Growth counted, self-limited or not, at any temperature that the paper tried, unless one foreign solid stayed favoured. The figures are rev-vdW-DF2's. Its new cases are too few for a pass. Of 6 processes that grew the metal, it grew it in 3, but all of those are just old cases with one more dose. In 6 that grew an oxide or a nitride, it grew no metal, but nothing else either. For 7 precursors, its temperatures of decomposition were a mean 219 K from the published ones (42% of the absolute temperature; +162 K with its sign), or 120 K (23%; +40 K) if their carbon can become graphite, against 85 K for guessing their median. Many of the published ones are only upper bounds, and one is disputed. On the old cases, which are no test of the changes, it grew the metal in 19 of the 24 that did (RPBE in 4, and rev-vdW-DF2 in 2 if every adsorbate crowds every other), and wrongly in 3 of the 11 that didn't. It was off by 78 K (16%; +58 K) in 18 lowest reported temperatures of growth, against 47 K for guessing, and by 267 K (50%; +255 K) in 8 of decomposition, or 126 K (24%; +37 K) with graphite, against 86 K. Temperatures outside 50 to 650 °C count as those ends, and without graphite 9 of the 15 precursors didn't decompose below 650 °C. Most of the processes that grew the metal burn the ligands of Ru, Rh or Ir, and none confirms the model's growth from a chloride, or of a silicide or an aluminide. The model also missed our pass mark on published processes for Co, Cu, Ni, Pt, W and four nitrides, with no silicide or aluminide among them. They were listed beforehand, but the model was then changed after runs on closely related cycles, and a few weren't calculated. In rev-vdW-DF2 it grew the metal in 13 of 15 that did (7 if every adsorbate crowds every other, and 4 in RPBE), though two of those were only a Cu precursor's own decomposition. The count stayed at 13 until more of nitrogen's steps were added, which made it 14, but that came after these results had been seen, so the gain is no test. It grew the metal in just 2 of 12 more that had been set aside as poorer tests. It grew a conducting nitride in 2 of 10 that did, and only from 450 °C. Of 28 that gave an oxide, another nitride or nothing, it wrongly grew the conductor in 11 (4 with that crowding), and nothing in 14. With O₂ or O₃ as the only co-reactant, all 12 processes of Co, Cu, Ni and W really gave oxides, but it gave the metal in 7. It was off by a mean 122 K (23% of the absolute temperature; +89 K with its sign) in 11 lowest reported temperatures of growth, most of all on the nitrides, against 79 K for guessing their median. In 11 temperatures of decomposition, many only bounds and none on Cu or Ni, it was off by 264 K (51%; +264 K), or 135 K (26%; +84 K) with graphite, against 66 K. Those figures count as 650 °C the 2 that didn't grow below that, and the 7 that didn't decompose (1 with graphite)."], "members": [{"member": "Ti(C6H6)2", "note": "None up to 923 K in RPBE. Perhaps lower in rev-vdW-DF2, r²SCAN+rVV10 and optB88-vdW. The precursor's carbon has no sink in the model's main runs, so any that stays shuts the face, and limits the growth by assumption. A lack of deposition by the precursor alone, or a window's upper end, is therefore no sign that it's stable. In the other limit, if its carbon can also become graphite with no barrier, which may be too easy, the precursor alone first goes on depositing at 425 °C in rev-vdW-DF2. Only bare C atoms and chains become graphite, so any other fragments can jam the face, and delay that by over 100 K.", "rev-vdW-DF2": 323.0, "r²SCAN+rVV10": 323.0, "optB88-vdW": 323.0}, {"member": "Ti(CH3)2Cp2", "note": "None up to 923 K in RPBE. Perhaps lower in rev-vdW-DF2. With shared crowding, 373 K. Any metal from the precursor by itself grows at this compound face's rates, though it would soon cover the face, so such growth may be false. The precursor's carbon has no sink in the model's main runs, so any that stays shuts the face, and limits the growth by assumption. A lack of deposition by the precursor alone, or a window's upper end, is therefore no sign that it's stable. In the other limit, if its carbon can also become graphite with no barrier, which may be too easy, the precursor alone first goes on depositing at 325 °C in rev-vdW-DF2. Only bare C atoms and chains become graphite, so any other fragments can jam the face, and delay that by over 100 K.", "rev-vdW-DF2": 323.0, "r²SCAN+rVV10": 373.0, "optB88-vdW": 348.0}, {"member": "Ti(N(CH3)2)3Cp", "note": "None up to 923 K in RPBE. Perhaps lower in rev-vdW-DF2, r²SCAN+rVV10 and optB88-vdW. The precursor's carbon has no sink in the model's main runs, so any that stays shuts the face, and limits the growth by assumption. A lack of deposition by the precursor alone, or a window's upper end, is therefore no sign that it's stable. In the other limit, if its carbon can also become graphite with no barrier, which may be too easy, the precursor alone first goes on depositing at 400 °C in rev-vdW-DF2. Only bare C atoms and chains become graphite, so any other fragments can jam the face, and delay that by over 100 K.", "rev-vdW-DF2": 323.0, "r²SCAN+rVV10": 323.0, "optB88-vdW": 323.0}, {"member": "Ti(N(CH3)2)4", "note": "None up to 923 K in RPBE. Perhaps lower in rev-vdW-DF2 and optB88-vdW. With shared crowding, 398 K. Any metal from the precursor by itself grows at this compound face's rates, though it would soon cover the face, so such growth may be false. The precursor's carbon has no sink in the model's main runs, so any that stays shuts the face, and limits the growth by assumption. A lack of deposition by the precursor alone, or a window's upper end, is therefore no sign that it's stable. In the other limit, if its carbon can also become graphite with no barrier, which may be too easy, the precursor alone first goes on depositing at 200 °C in rev-vdW-DF2. Only bare C atoms and chains become graphite, so any other fragments can jam the face, and delay that by over 100 K.", "rev-vdW-DF2": 323.0, "r²SCAN+rVV10": 398.0, "optB88-vdW": 323.0}, {"member": "TiCpCl3", "note": "With shared crowding, 448 K. The precursor's carbon has no sink in the model's main runs, so any that stays shuts the face, and limits the growth by assumption. A lack of deposition by the precursor alone, or a window's upper end, is therefore no sign that it's stable. In the other limit, if its carbon can also become graphite with no barrier, which may be too easy, the precursor alone first goes on depositing at 350 °C in rev-vdW-DF2. Only bare C atoms and chains become graphite, so any other fragments can jam the face, and delay that by over 100 K.", "rev-vdW-DF2": 473.0, "r²SCAN+rVV10": 448.0, "optB88-vdW": 473.0, "RPBE": 748.0}], "agreement": {"margin": 25.0, "all methods but RPBE": {"on_each_member's_sign": {"agree": 5, "disagree": 0}, "on_each_pair's_order": {"agree": 4, "disagree": 0, "too_close_to_tell": 6}}, "all methods": {"on_each_member's_sign": {"agree": 5, "disagree": 0}, "on_each_pair's_order": {"agree": 4, "disagree": 0, "too_close_to_tell": 6}}, "r²SCAN+rVV10 against rev-vdW-DF2": {"on_each_member's_sign": {"agree": 5, "disagree": 0}, "on_each_pair's_order": {"agree": 4, "disagree": 0, "too_close_to_tell": 6}, "mean_difference": 20.0, "mean_absolute_difference_as_percent_of_the_mean_size": 8.5, "mean_absolute_difference_in_changes_between_members_as_percent_of_their_mean_size": 83.3}, "optB88-vdW against rev-vdW-DF2": {"on_each_member's_sign": {"agree": 5, "disagree": 0}, "on_each_pair's_order": {"agree": 4, "disagree": 0, "too_close_to_tell": 6}, "mean_difference": 5.0, "mean_absolute_difference_as_percent_of_the_mean_size": 1.4, "mean_absolute_difference_in_changes_between_members_as_percent_of_their_mean_size": 16.7}}}, {"quantity": "the lowest temperature at which the precursor by itself goes on depositing if its carbon can also become graphite with no barrier, in K", "methods_and_checks": ["Our own mean-field simulations of thermal ALD on one face of the film, every 25 °C from 50 to 650 °C, with rate constants from plane-wave DFT: rev-vdW-DF2's structures and vibrations, and each functional's single points. Doses are 10 Pa of the precursor for 2 s and 100 Pa of each co-reactant for 10 s. optB88-vdW is close kin to rev-vdW-DF2, and RPBE has no dispersion, which can give a molecule a false barrier to landing. The model has only the film's own surface and buries free carbon only where a quantity says so, so it can miss the decomposition that ends a real window. It assumes that by-products never return, so that an uphill cycle can run, that a dose of Si or B limits itself, and that just one layer of a compound film can react in a cycle, and mixes freely. It also assumes that H and a co-reactant's own species don't crowd the precursor's, though in DFT's layers they do. Many windows rest on that, so a note gives rev-vdW-DF2's value with shared crowding where it differs. Each cycle has its own list of steps, whose choice can change a carbon-bearing precursor's growth hundreds of times, and decide whether there is any. A full layer can jam, since a step's products need their whole size in it, which can give a false lack of growth. Growth can be very sensitive to those sizes: making one residue 7% smaller cut one cycle's a hundredfold, and giving fragments that differ only in H their own sizes, in place of one, moved some onsets by over 200 K, in several functionals alike. Growth counts as the film's where it's near its composition, the precursor doesn't go on depositing with its residues, and no one foreign solid stays favoured, with over one atom a nm² of its foreign elements on the face, through all the doses (in unlimited growth, the precursor's) of the last cycle, or of most of the last ones where they swing. One usually is after some dose, so a real film may be impure. Growth doesn't count as self-limited where a longer dose of the precursor, or of a co-reactant with Al or Zn, was found to raise the deposit steeply, to several layers. All four functionals put every checked deposition from a halide, a carbonyl or RuO4 too far uphill, by about half of its enthalpy's mean size, so a lack of growth, or etching, may be false even where they agree. This model missed our pass mark against published processes (70% of each outcome right, and temperatures within 50 K, better than guessing their median and 75% in order). So did an earlier version, whose cases guided its changes. It ran at its own doses, on flat faces, and is fitted to no case, but wasn't built blind to any. Growth counted, self-limited or not, at any temperature that the paper tried, unless one foreign solid stayed favoured. The figures are rev-vdW-DF2's. Its new cases are too few for a pass. Of 6 processes that grew the metal, it grew it in 3, but all of those are just old cases with one more dose. In 6 that grew an oxide or a nitride, it grew no metal, but nothing else either. For 7 precursors, its temperatures of decomposition were a mean 219 K from the published ones (42% of the absolute temperature; +162 K with its sign), or 120 K (23%; +40 K) if their carbon can become graphite, against 85 K for guessing their median. Many of the published ones are only upper bounds, and one is disputed. On the old cases, which are no test of the changes, it grew the metal in 19 of the 24 that did (RPBE in 4, and rev-vdW-DF2 in 2 if every adsorbate crowds every other), and wrongly in 3 of the 11 that didn't. It was off by 78 K (16%; +58 K) in 18 lowest reported temperatures of growth, against 47 K for guessing, and by 267 K (50%; +255 K) in 8 of decomposition, or 126 K (24%; +37 K) with graphite, against 86 K. Temperatures outside 50 to 650 °C count as those ends, and without graphite 9 of the 15 precursors didn't decompose below 650 °C. Most of the processes that grew the metal burn the ligands of Ru, Rh or Ir, and none confirms the model's growth from a chloride, or of a silicide or an aluminide. The model also missed our pass mark on published processes for Co, Cu, Ni, Pt, W and four nitrides, with no silicide or aluminide among them. They were listed beforehand, but the model was then changed after runs on closely related cycles, and a few weren't calculated. In rev-vdW-DF2 it grew the metal in 13 of 15 that did (7 if every adsorbate crowds every other, and 4 in RPBE), though two of those were only a Cu precursor's own decomposition. The count stayed at 13 until more of nitrogen's steps were added, which made it 14, but that came after these results had been seen, so the gain is no test. It grew the metal in just 2 of 12 more that had been set aside as poorer tests. It grew a conducting nitride in 2 of 10 that did, and only from 450 °C. Of 28 that gave an oxide, another nitride or nothing, it wrongly grew the conductor in 11 (4 with that crowding), and nothing in 14. With O₂ or O₃ as the only co-reactant, all 12 processes of Co, Cu, Ni and W really gave oxides, but it gave the metal in 7. It was off by a mean 122 K (23% of the absolute temperature; +89 K with its sign) in 11 lowest reported temperatures of growth, most of all on the nitrides, against 79 K for guessing their median. In 11 temperatures of decomposition, many only bounds and none on Cu or Ni, it was off by 264 K (51%; +264 K), or 135 K (26%; +84 K) with graphite, against 66 K. Those figures count as 650 °C the 2 that didn't grow below that, and the 7 that didn't decompose (1 with graphite)."], "members": [{"member": "Ti(C6H6)2", "note": "No temperature can be given in RPBE. The precursor's carbon has no sink in the model's main runs, so any that stays shuts the face, and limits the growth by assumption. A lack of deposition by the precursor alone, or a window's upper end, is therefore no sign that it's stable. In the other limit, if its carbon can also become graphite with no barrier, which may be too easy, the precursor alone first goes on depositing at 425 °C in rev-vdW-DF2. Only bare C atoms and chains become graphite, so any other fragments can jam the face, and delay that by over 100 K.", "rev-vdW-DF2": 698.0, "r²SCAN+rVV10": 698.0, "optB88-vdW": 648.0}, {"member": "Ti(CH3)2Cp2", "note": "No temperature can be given in RPBE. Any metal from the precursor by itself grows at this compound face's rates, though it would soon cover the face, so such growth may be false. The precursor's carbon has no sink in the model's main runs, so any that stays shuts the face, and limits the growth by assumption. A lack of deposition by the precursor alone, or a window's upper end, is therefore no sign that it's stable. In the other limit, if its carbon can also become graphite with no barrier, which may be too easy, the precursor alone first goes on depositing at 325 °C in rev-vdW-DF2. Only bare C atoms and chains become graphite, so any other fragments can jam the face, and delay that by over 100 K.", "rev-vdW-DF2": 598.0, "r²SCAN+rVV10": 623.0, "optB88-vdW": 598.0}, {"member": "Ti(N(CH3)2)3Cp", "note": "No temperature can be given in RPBE. With shared crowding, 648 K. The precursor's carbon has no sink in the model's main runs, so any that stays shuts the face, and limits the growth by assumption. A lack of deposition by the precursor alone, or a window's upper end, is therefore no sign that it's stable. In the other limit, if its carbon can also become graphite with no barrier, which may be too easy, the precursor alone first goes on depositing at 400 °C in rev-vdW-DF2. Only bare C atoms and chains become graphite, so any other fragments can jam the face, and delay that by over 100 K.", "rev-vdW-DF2": 673.0, "r²SCAN+rVV10": 873.0, "optB88-vdW": 548.0}, {"member": "Ti(N(CH3)2)4", "note": "No temperature can be given in RPBE. With shared crowding, 498 K. Any metal from the precursor by itself grows at this compound face's rates, though it would soon cover the face, so such growth may be false. The precursor's carbon has no sink in the model's main runs, so any that stays shuts the face, and limits the growth by assumption. A lack of deposition by the precursor alone, or a window's upper end, is therefore no sign that it's stable. In the other limit, if its carbon can also become graphite with no barrier, which may be too easy, the precursor alone first goes on depositing at 200 °C in rev-vdW-DF2. Only bare C atoms and chains become graphite, so any other fragments can jam the face, and delay that by over 100 K.", "rev-vdW-DF2": 473.0, "r²SCAN+rVV10": 523.0, "optB88-vdW": 498.0}, {"member": "TiCpCl3", "note": "The precursor's carbon has no sink in the model's main runs, so any that stays shuts the face, and limits the growth by assumption. A lack of deposition by the precursor alone, or a window's upper end, is therefore no sign that it's stable. In the other limit, if its carbon can also become graphite with no barrier, which may be too easy, the precursor alone first goes on depositing at 350 °C in rev-vdW-DF2. Only bare C atoms and chains become graphite, so any other fragments can jam the face, and delay that by over 100 K.", "rev-vdW-DF2": 623.0, "r²SCAN+rVV10": 648.0, "optB88-vdW": 623.0, "RPBE": 773.0}], "agreement": {"margin": 25.0, "all methods but RPBE": {"on_each_member's_sign": {"agree": 5, "disagree": 0}, "on_each_pair's_order": {"agree": 5, "disagree": 3, "too_close_to_tell": 2}}, "all methods": {"on_each_member's_sign": {"agree": 5, "disagree": 0}, "on_each_pair's_order": {"agree": 5, "disagree": 3, "too_close_to_tell": 2}}, "r²SCAN+rVV10 against rev-vdW-DF2": {"on_each_member's_sign": {"agree": 5, "disagree": 0}, "on_each_pair's_order": {"agree": 8, "disagree": 0, "too_close_to_tell": 2}, "mean_difference": 60.0, "mean_absolute_difference_as_percent_of_the_mean_size": 9.8, "mean_absolute_difference_in_changes_between_members_as_percent_of_their_mean_size": 81.0}, "optB88-vdW against rev-vdW-DF2": {"on_each_member's_sign": {"agree": 5, "disagree": 0}, "on_each_pair's_order": {"agree": 5, "disagree": 2, "too_close_to_tell": 3}, "mean_difference": -30.0, "mean_absolute_difference_as_percent_of_the_mean_size": 6.5, "mean_absolute_difference_in_changes_between_members_as_percent_of_their_mean_size": 66.7}}}, {"quantity": "the width of the film's window of self-limited growth up to 400 °C, in K (25 for each temperature in it)", "methods_and_checks": ["Our own mean-field simulations of thermal ALD on one face of the film, every 25 °C from 50 to 650 °C, with rate constants from plane-wave DFT: rev-vdW-DF2's structures and vibrations, and each functional's single points. Doses are 10 Pa of the precursor for 2 s and 100 Pa of each co-reactant for 10 s. optB88-vdW is close kin to rev-vdW-DF2, and RPBE has no dispersion, which can give a molecule a false barrier to landing. The model has only the film's own surface and buries free carbon only where a quantity says so, so it can miss the decomposition that ends a real window. It assumes that by-products never return, so that an uphill cycle can run, that a dose of Si or B limits itself, and that just one layer of a compound film can react in a cycle, and mixes freely. It also assumes that H and a co-reactant's own species don't crowd the precursor's, though in DFT's layers they do. Many windows rest on that, so a note gives rev-vdW-DF2's value with shared crowding where it differs. Each cycle has its own list of steps, whose choice can change a carbon-bearing precursor's growth hundreds of times, and decide whether there is any. A full layer can jam, since a step's products need their whole size in it, which can give a false lack of growth. Growth can be very sensitive to those sizes: making one residue 7% smaller cut one cycle's a hundredfold, and giving fragments that differ only in H their own sizes, in place of one, moved some onsets by over 200 K, in several functionals alike. Growth counts as the film's where it's near its composition, the precursor doesn't go on depositing with its residues, and no one foreign solid stays favoured, with over one atom a nm² of its foreign elements on the face, through all the doses (in unlimited growth, the precursor's) of the last cycle, or of most of the last ones where they swing. One usually is after some dose, so a real film may be impure. Growth doesn't count as self-limited where a longer dose of the precursor, or of a co-reactant with Al or Zn, was found to raise the deposit steeply, to several layers. All four functionals put every checked deposition from a halide, a carbonyl or RuO4 too far uphill, by about half of its enthalpy's mean size, so a lack of growth, or etching, may be false even where they agree. This model missed our pass mark against published processes (70% of each outcome right, and temperatures within 50 K, better than guessing their median and 75% in order). So did an earlier version, whose cases guided its changes. It ran at its own doses, on flat faces, and is fitted to no case, but wasn't built blind to any. Growth counted, self-limited or not, at any temperature that the paper tried, unless one foreign solid stayed favoured. The figures are rev-vdW-DF2's. Its new cases are too few for a pass. Of 6 processes that grew the metal, it grew it in 3, but all of those are just old cases with one more dose. In 6 that grew an oxide or a nitride, it grew no metal, but nothing else either. For 7 precursors, its temperatures of decomposition were a mean 219 K from the published ones (42% of the absolute temperature; +162 K with its sign), or 120 K (23%; +40 K) if their carbon can become graphite, against 85 K for guessing their median. Many of the published ones are only upper bounds, and one is disputed. On the old cases, which are no test of the changes, it grew the metal in 19 of the 24 that did (RPBE in 4, and rev-vdW-DF2 in 2 if every adsorbate crowds every other), and wrongly in 3 of the 11 that didn't. It was off by 78 K (16%; +58 K) in 18 lowest reported temperatures of growth, against 47 K for guessing, and by 267 K (50%; +255 K) in 8 of decomposition, or 126 K (24%; +37 K) with graphite, against 86 K. Temperatures outside 50 to 650 °C count as those ends, and without graphite 9 of the 15 precursors didn't decompose below 650 °C. Most of the processes that grew the metal burn the ligands of Ru, Rh or Ir, and none confirms the model's growth from a chloride, or of a silicide or an aluminide. The model also missed our pass mark on published processes for Co, Cu, Ni, Pt, W and four nitrides, with no silicide or aluminide among them. They were listed beforehand, but the model was then changed after runs on closely related cycles, and a few weren't calculated. In rev-vdW-DF2 it grew the metal in 13 of 15 that did (7 if every adsorbate crowds every other, and 4 in RPBE), though two of those were only a Cu precursor's own decomposition. The count stayed at 13 until more of nitrogen's steps were added, which made it 14, but that came after these results had been seen, so the gain is no test. It grew the metal in just 2 of 12 more that had been set aside as poorer tests. It grew a conducting nitride in 2 of 10 that did, and only from 450 °C. Of 28 that gave an oxide, another nitride or nothing, it wrongly grew the conductor in 11 (4 with that crowding), and nothing in 14. With O₂ or O₃ as the only co-reactant, all 12 processes of Co, Cu, Ni and W really gave oxides, but it gave the metal in 7. It was off by a mean 122 K (23% of the absolute temperature; +89 K with its sign) in 11 lowest reported temperatures of growth, most of all on the nitrides, against 79 K for guessing their median. In 11 temperatures of decomposition, many only bounds and none on Cu or Ni, it was off by 264 K (51%; +264 K), or 135 K (26%; +84 K) with graphite, against 66 K. Those figures count as 650 °C the 2 that didn't grow below that, and the 7 that didn't decompose (1 with graphite)."], "members": [{"member": "Ti(C6H6)2", "note": "The precursor's carbon has no sink in the model's main runs, so any that stays shuts the face, and limits the growth by assumption. A lack of deposition by the precursor alone, or a window's upper end, is therefore no sign that it's stable. In the other limit, if its carbon can also become graphite with no barrier, which may be too easy, the precursor alone first goes on depositing at 425 °C in rev-vdW-DF2. Only bare C atoms and chains become graphite, so any other fragments can jam the face, and delay that by over 100 K.", "rev-vdW-DF2": 0.0, "r²SCAN+rVV10": 0.0, "optB88-vdW": 0.0, "RPBE": 0.0}, {"member": "Ti(CH3)2Cp2", "note": "Any metal from the precursor by itself grows at this compound face's rates, though it would soon cover the face, so such growth may be false. The precursor's carbon has no sink in the model's main runs, so any that stays shuts the face, and limits the growth by assumption. A lack of deposition by the precursor alone, or a window's upper end, is therefore no sign that it's stable. In the other limit, if its carbon can also become graphite with no barrier, which may be too easy, the precursor alone first goes on depositing at 325 °C in rev-vdW-DF2. Only bare C atoms and chains become graphite, so any other fragments can jam the face, and delay that by over 100 K.", "rev-vdW-DF2": 0.0, "r²SCAN+rVV10": 0.0, "optB88-vdW": 0.0, "RPBE": 0.0}, {"member": "Ti(N(CH3)2)3Cp", "note": "The precursor's carbon has no sink in the model's main runs, so any that stays shuts the face, and limits the growth by assumption. A lack of deposition by the precursor alone, or a window's upper end, is therefore no sign that it's stable. In the other limit, if its carbon can also become graphite with no barrier, which may be too easy, the precursor alone first goes on depositing at 400 °C in rev-vdW-DF2. Only bare C atoms and chains become graphite, so any other fragments can jam the face, and delay that by over 100 K.", "rev-vdW-DF2": 0.0, "r²SCAN+rVV10": 0.0, "optB88-vdW": 0.0, "RPBE": 0.0}, {"member": "Ti(N(CH3)2)4", "note": "Any metal from the precursor by itself grows at this compound face's rates, though it would soon cover the face, so such growth may be false. The precursor's carbon has no sink in the model's main runs, so any that stays shuts the face, and limits the growth by assumption. A lack of deposition by the precursor alone, or a window's upper end, is therefore no sign that it's stable. In the other limit, if its carbon can also become graphite with no barrier, which may be too easy, the precursor alone first goes on depositing at 200 °C in rev-vdW-DF2. Only bare C atoms and chains become graphite, so any other fragments can jam the face, and delay that by over 100 K.", "rev-vdW-DF2": 0.0, "r²SCAN+rVV10": 0.0, "optB88-vdW": 0.0, "RPBE": 0.0}, {"member": "TiBr4", "rev-vdW-DF2": 0.0, "r²SCAN+rVV10": 0.0, "optB88-vdW": 0.0, "RPBE": 0.0}, {"member": "TiCl4", "rev-vdW-DF2": 0.0, "r²SCAN+rVV10": 0.0, "optB88-vdW": 0.0, "RPBE": 0.0}, {"member": "TiCpCl3", "note": "The precursor's carbon has no sink in the model's main runs, so any that stays shuts the face, and limits the growth by assumption. A lack of deposition by the precursor alone, or a window's upper end, is therefore no sign that it's stable. In the other limit, if its carbon can also become graphite with no barrier, which may be too easy, the precursor alone first goes on depositing at 350 °C in rev-vdW-DF2. Only bare C atoms and chains become graphite, so any other fragments can jam the face, and delay that by over 100 K. ", "rev-vdW-DF2": 0.0, "r²SCAN+rVV10": 0.0, "optB88-vdW": 0.0, "RPBE": 0.0}, {"member": "TiI4", "rev-vdW-DF2": 0.0, "r²SCAN+rVV10": 0.0, "optB88-vdW": 0.0, "RPBE": 0.0}], "agreement": {"margin": 25.0, "all methods but RPBE": {"on_each_member's_sign": {"agree": 0, "disagree": 0, "too_close_to_tell": 8}, "on_each_pair's_order": {"agree": 0, "disagree": 0, "too_close_to_tell": 28}}, "all methods": {"on_each_member's_sign": {"agree": 0, "disagree": 0, "too_close_to_tell": 8}, "on_each_pair's_order": {"agree": 0, "disagree": 0, "too_close_to_tell": 28}}, "r²SCAN+rVV10 against rev-vdW-DF2": {"on_each_member's_sign": {"agree": 0, "disagree": 0, "too_close_to_tell": 8}, "on_each_pair's_order": {"agree": 0, "disagree": 0, "too_close_to_tell": 28}, "mean_difference": 0.0, "mean_absolute_difference_as_percent_of_the_mean_size": null, "mean_absolute_difference_in_changes_between_members_as_percent_of_their_mean_size": null}, "optB88-vdW against rev-vdW-DF2": {"on_each_member's_sign": {"agree": 0, "disagree": 0, "too_close_to_tell": 8}, "on_each_pair's_order": {"agree": 0, "disagree": 0, "too_close_to_tell": 28}, "mean_difference": 0.0, "mean_absolute_difference_as_percent_of_the_mean_size": null, "mean_absolute_difference_in_changes_between_members_as_percent_of_their_mean_size": null}, "RPBE against rev-vdW-DF2": {"on_each_member's_sign": {"agree": 0, "disagree": 0, "too_close_to_tell": 8}, "on_each_pair's_order": {"agree": 0, "disagree": 0, "too_close_to_tell": 28}, "mean_difference": 0.0, "mean_absolute_difference_as_percent_of_the_mean_size": null, "mean_absolute_difference_in_changes_between_members_as_percent_of_their_mean_size": null}}}]}